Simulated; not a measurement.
{"series": "Wet etching by OH⁻, with 3 further water molecules: Ge–SiH₃, with SiH₃ or OSiH₃ on the centre", "what_changes": "the number of OSiH₃ groups on the centre", "about": "These values are gathered from the members' own records, and the series may have further members that aren't given here. A pair of members is compared in the methods that have both. The methods disagree on it if two put it in opposite orders, each by more than any stated margin, and it's otherwise too close to tell if one is within that margin. Signs are counted likewise. A percentage is null where the mean size is within the margin. Agreement between methods doesn't show that they're right.", "quantities": [{"quantity": "the free-energy barrier at 25 °C, in kJ/mol, as the largest rise from the separate reactants, their complex or an intermediate", "methods_and_checks": ["Each cluster is a free molecule, whose name gives the bond that breaks after a dash, or as atoms 1 and 2 of its SMILES, and one step's rate isn't a film's etch rate. The functionals' values are def2-TZVPD single points by PySCF 2.15.1, in SMD water unless another continuum is named, on B3LYP-D4's structures, which a learned potential proposed, and with B3LYP-D4's vibrations. Any CCSD(T) is Psi4 1.11's DLPNO, with MP2's correction to the basis limit and ωB97M-V's solvation. The separate reactants are the cluster alone, and the etchant with its waters, each at 1 mol/L but for water, which is pure. Every method's barrier is along the path whose top is the lowest found by ωB97M-V, though it may start from a minimum beside that path, and every method's highest free energy is on that same path, which needn't be the lowest by the other methods. These calculations missed their check against measurements. ωB97M-V's barriers are 13 kJ/mol (17%) off on average for molecules in water, and order 49 of 53 clearly different pairs rightly, but its differences are about as far off as the measured ones are large. Against films' etch rates it's 27 kJ/mol (30%) off for Si, Ge and their compounds, and 44 (54%) too low for metals' oxides. It orders only 24 of 35 clear pairs of films rightly, and wrongly makes nitride faster than silica in dilute HF, and Ge slower than Si in H₂O₂.", "Water's own path also runs in such a bath, so a barrier above water's doesn't mean that this etchant slows the step."], "members": [{"member": "Ge(SiH₃)₃–SiH₃", "note": "Direct.", "ωB97M-V": 133.6, "PBE0-D3(BJ)": 130.7, "r²SCAN-D4": 123.7, "LC-ωPBE-D3(BJ)": 145.6, "ωB97M-V in C-PCM": 130.2}, {"member": "Ge(OSiH₃)(SiH₃)₂–SiH₃", "note": "Associative. Its record lists a doubt.", "ωB97M-V": 94.1, "PBE0-D3(BJ)": 107.5, "r²SCAN-D4": 107.6, "LC-ωPBE-D3(BJ)": 115.8, "ωB97M-V in C-PCM": 97.0}, {"member": "Ge(OSiH₃)₂(SiH₃)–SiH₃", "note": "Associative. Its record lists a doubt.", "ωB97M-V": 74.1, "PBE0-D3(BJ)": 74.6, "LC-ωPBE-D3(BJ)": 85.3, "ωB97M-V in C-PCM": 74.1}, {"member": "Ge(OSiH₃)₃–SiH₃", "note": "Associative.", "ωB97M-V": 106.7, "PBE0-D3(BJ)": 99.0, "r²SCAN-D4": 109.6, "LC-ωPBE-D3(BJ)": 110.0, "ωB97M-V in C-PCM": 101.6}]}, {"quantity": "the path's highest free energy above the separate reactants at 25 °C, in kJ/mol", "methods_and_checks": ["Each cluster is a free molecule, whose name gives the bond that breaks after a dash, or as atoms 1 and 2 of its SMILES, and one step's rate isn't a film's etch rate. The functionals' values are def2-TZVPD single points by PySCF 2.15.1, in SMD water unless another continuum is named, on B3LYP-D4's structures, which a learned potential proposed, and with B3LYP-D4's vibrations. Any CCSD(T) is Psi4 1.11's DLPNO, with MP2's correction to the basis limit and ωB97M-V's solvation. The separate reactants are the cluster alone, and the etchant with its waters, each at 1 mol/L but for water, which is pure. Every method's barrier is along the path whose top is the lowest found by ωB97M-V, though it may start from a minimum beside that path, and every method's highest free energy is on that same path, which needn't be the lowest by the other methods. These calculations missed their check against measurements. ωB97M-V's barriers are 13 kJ/mol (17%) off on average for molecules in water, and order 49 of 53 clearly different pairs rightly, but its differences are about as far off as the measured ones are large. Against films' etch rates it's 27 kJ/mol (30%) off for Si, Ge and their compounds, and 44 (54%) too low for metals' oxides. It orders only 24 of 35 clear pairs of films rightly, and wrongly makes nitride faster than silica in dilute HF, and Ge slower than Si in H₂O₂.", "Water's own path also runs in such a bath, so a barrier above water's doesn't mean that this etchant slows the step."], "members": [{"member": "Ge(SiH₃)₃–SiH₃", "ωB97M-V": 133.6, "PBE0-D3(BJ)": 130.7, "r²SCAN-D4": 123.7, "LC-ωPBE-D3(BJ)": 145.6, "ωB97M-V in C-PCM": 130.2}, {"member": "Ge(OSiH₃)(SiH₃)₂–SiH₃", "ωB97M-V": 94.1, "PBE0-D3(BJ)": 107.5, "r²SCAN-D4": 107.6, "LC-ωPBE-D3(BJ)": 115.8, "ωB97M-V in C-PCM": 97.0}, {"member": "Ge(OSiH₃)₂(SiH₃)–SiH₃", "ωB97M-V": 68.9, "PBE0-D3(BJ)": 74.6, "LC-ωPBE-D3(BJ)": 85.3, "ωB97M-V in C-PCM": 65.3}, {"member": "Ge(OSiH₃)₃–SiH₃", "ωB97M-V": 92.7, "PBE0-D3(BJ)": 94.9, "r²SCAN-D4": 93.4, "LC-ωPBE-D3(BJ)": 106.9, "ωB97M-V in C-PCM": 85.1}]}]}